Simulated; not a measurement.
{"formula": "RaGa2SiSe6", "space_group": "P1", "property": "orbital make-up of the electronic states", "method": {"name": "r²SCAN+rVV10, with Löwdin's projections of the states", "program": "our DFT code", "known_error": "In our tests on 61 crystals, our DFT code and VASP agreed within 0.05 eV on a centre and 1 point on a share nine times in ten, but another choice of orbitals often changes a share by 10 to 60% of itself, and typically moves a centre by 0.1 eV, or by 0.3 for an early metal's d and 0.7 for a metal's p."}, "notes": ["Our DFT code projects the states on free atoms' orbitals, made orthogonal by Löwdin's method, and our own script averages over energy, so counts and shares are approximate.", "A shell's centre is the mean energy of the middle 80% of its filled states, over all its element's atoms, and its marks are the means around their 10% and 90% points. Its count includes its share of the bonds, so a formally empty shell has one too.", "Energies are from the valence-band top, and states are counted down to −17 eV. A shell may have gaps between its marks, so its centre is a mean and needn't be a level. Weight in a distant band can pull a mark far out, and the centre too.", "The shares of the highest filled and the lowest empty state are means over any states that are degenerate with them. Those within 0.3 eV can differ, since a flatter band nearby can outweigh that state.", "The rest of the states lies in shells that aren't named, such as most elements' outer s, or in no orbital, as between the atoms. Most metals' empty p shells aren't projected on, so their neighbours' counts and shares take in part of that weight.", "The empty d shell of Ra is projected on for the shares, and not for the counts.", "The d shell of Ra is wide enough to take in part of the neighbours' states, so its weight in the filled states can be too high.", "These states are calculated without spin–orbit coupling, which would split Se 4p.", "The remaining notes are on the crystal's structure and ground state.", "Nearly all the compounds of Ra from which the hull is built are copies of like elements' compounds, so a missing competing phase is likelier than usual.", "The gap in r²SCAN+rVV10 is typically 20 to 30% too narrow, by our tests."], "structure": {"cell": {"a": 6.469, "b": 6.555, "c": 6.663, "alpha": 99.41, "beta": 102.92, "gamma": 98.6}, "sites": [["Ra", "1a", 0, 0, 0], ["Ga", "1a", 0.5369, 0.3887, 0.8216], ["Ga", "1a", 0.7994, 0.5313, 0.4129], ["Si", "1a", 0.3824, 0.8157, 0.5526], ["Se", "1a", 0.1262, 0.5891, 0.2867], ["Se", "1a", 0.2491, 0.1206, 0.5759], ["Se", "1a", 0.4342, 0.7308, 0.8752], ["Se", "1a", 0.5723, 0.2556, 0.1388], ["Se", "1a", 0.6986, 0.8729, 0.4579], ["Se", "1a", 0.8822, 0.4432, 0.7511]], "relaxed_in": "r²SCAN+rVV10", "starting_structure": "a guess, made by putting other elements into another crystal's structure, with its cell estimated from like compounds, by learned potentials and a fit to DFT's volumes"}, "values": {"filled_shells": {"Ga 4s": {"electrons_per_atom": 1.0, "centre_eV": -6.96, "lower_mark_eV": -13.1, "upper_mark_eV": -4.0}, "Ga 4p": {"electrons_per_atom": 1.8, "centre_eV": null, "lower_mark_eV": null, "upper_mark_eV": -1.3}, "Si 3p": {"electrons_per_atom": 2.3, "centre_eV": null, "lower_mark_eV": null, "upper_mark_eV": -2.2}, "Se 4p": {"electrons_per_atom": 4.6, "centre_eV": -2.07, "lower_mark_eV": -5.2, "upper_mark_eV": -0.4}}, "shares_within_0.3_eV_of_the_valence_band_top_percent": {"Se 4p": 92, "Ra 6d": 3, "Ga 4p": 2, "the rest": 3}, "shares_within_0.3_eV_of_the_conduction_band_bottom_percent": {"Se 4p": 26, "Ga 4s": 21, "Ra 6d": 15, "Ga 4p": 11, "Si 3p": 7, "the rest": 21}, "shares_of_the_highest_filled_state_percent": {"Se 4p": 94, "Ra 6d": 3, "Ga 4p": 1, "the rest": 2}, "shares_of_the_lowest_empty_state_percent": {"Se 4p": 20, "Ra 6d": 19, "Ga 4s": 18, "Ga 4p": 16, "Si 3p": 7, "the rest": 20}}, "ground_state": {"method": "r²SCAN+rVV10", "program": "our DFT code", "energy_above_hull_meV_per_atom": 0, "magnetic_order": "none"}, "notes_on_the_results": {"notes": ["Part of Ga 4p lies far down, among the s bands, which pull its lower mark down to −12.8 eV, and can pull its centre too, which comes out at −5.40 eV, so neither is given as a value.", "Part of Si 3p lies far down, among the s bands, which pull its lower mark down to −12.7 eV, and can pull its centre too, which comes out at −5.77 eV, so neither is given as a value."]}, "run_times": {"this_property": ["Our DFT code, r²SCAN+rVV10 single point with density of states, 2 runs (10 atoms, 4×4×4 k-mesh, 9×9×9 k-mesh for the density of states): 2.0 to 2.5 min each on 16 vCPUs (Intel Xeon).", "Of these, the runs added for the analysis of the shells (methods run: r²SCAN+rVV10) used 41 vCPU-minutes.", "Of these, the runs added for the analysis of the band edges (methods run: r²SCAN+rVV10) used 32 vCPU-minutes.", "A calculation may also rest on runs that weren't added for it."]}}